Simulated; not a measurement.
{"formula": "Lu3ScO6", "space_group": "R-3", "property": "lattice thermal conductivity", "of": {"temperature_K": 600}, "method": {"name": "the phonons' Boltzmann equation with three-phonon, four-phonon and isotope scattering, and wave-like tunnelling between branches, on forces from r²SCAN", "program": "The DFT code, phono3py 4.13 and FourPhonon 1.3, with our own scripts for the force constants", "known_error": "In our test of r²SCAN near 300 K on 44 crystals that are bonded in three dimensions, it lay typically 13% above single crystals' measured values and 50% above polycrystals', and one in ten was off by a factor of 2."}, "notes": ["Lu and Sc are ordered here on sites with like surroundings, over which a real sample may mix them at random. The conductivity is the ordered model's. Scattering by disorder is left out, so the disordered alloy's may be several times lower, above all where it mixes unlike masses.", "The conductivity is a mean over directions, for the perfect lattice as it is at 0 K, whether or not that survives to this temperature.", "The force constants were fitted to the forces in 70 randomly displaced supercells, with Born charges found by perturbation theory with r²SCAN.", "The strongest bonds set the cubic forces' share, which says little of a loosely held atom.", "The carriers' medians are weighted by the heat that each mode carries, and that of the free path needn't be the product of the other two. These medians follow whichever modes still carry the heat, so more scattering can raise them.", "Branches are counted from the lowest at each wavevector.", "The phonons' mesh has 375 wavevectors, and a listed mode's share of the heat is that of all its equivalent wavevectors together. The modes nearest Γ also stand for the longer waves that the mesh misses, so their shares, and those of the lowest frequencies, depend on the mesh.", "Tunnelling between branches is in the conductivity, and is left out of the shares of the heat and of the medians.", "The grains' walls are taken to scatter every phonon. The values by axis within one grain have the bulk crystal's tunnelling.", "Wavevectors q are in the reciprocal axes of the conventional cell.", "The remaining notes are on the crystal's structure and ground state.", "The gap in r²SCAN is typically 20 to 30% too narrow, by our tests."], "values": {"conductivity_W_per_m_K": 6.0, "conductivity_by_axis_W_per_m_K": {"a": 6.3, "b": 6.3, "c": 5.5}, "isotopically_pure_conductivity_W_per_m_K": 6.0, "conductivity_in_100_nm_grains_W_per_m_K": 3.7, "conductivity_by_axis_within_one_100_nm_grain_W_per_m_K": {"a": 3.9, "b": 3.9, "c": 3.3}, "frequency_below_which_heat_is_carried_in_100_nm_grains_cm-1": {"50%": 64, "90%": 134}, "percent_of_heat_by_the_lowest_three_branches_in_100_nm_grains": 72, "lattice_thermal_diffusivity_mm2_per_s": 2.1, "isochoric_heat_capacity_MJ_per_m3_K": 2.91, "heat_carriers": {"median_free_path_nm": 59, "median_speed_km_per_s": 2.9, "median_lifetime_ps": 19, "percent_of_heat_capacity_that_carries_half_the_heat": 0.47}, "frequency_below_which_heat_is_carried_cm-1": {"50%": 55, "90%": 104}, "percent_of_heat_by_frequency_cm-1": {"0 to 20": 5, "20 to 40": 23, "40 to 60": 34, "60 to 80": 16, "80 to 100": 11, "100 to 120": 3, "120 to 140": 2, "140 to 160": 2, "over 160": 3}, "percent_of_heat_by_branch": {"1": 26, "2": 31, "3": 25, "4": 4, "5": 3, "6": 1, "7 to 60": 9}, "modes_that_carry_the_most_heat": [{"branch": 3, "at": "q = (1/5, 0, 0)", "equivalent_wavevectors": 6, "frequency_cm-1": 48, "speed_km_per_s": 5.6, "lifetime_ps": 27, "percent_of_heat": 7.5}, {"branch": 2, "at": "q = (1/5, 0, 0)", "equivalent_wavevectors": 6, "frequency_cm-1": 27, "speed_km_per_s": 3.3, "lifetime_ps": 63, "percent_of_heat": 5.9}, {"branch": 3, "at": "q = (0, 1/5, 1/5)", "equivalent_wavevectors": 6, "frequency_cm-1": 59, "speed_km_per_s": 5.4, "lifetime_ps": 22, "percent_of_heat": 4.6}, {"branch": 1, "at": "q = (1/5, 0, 0)", "equivalent_wavevectors": 6, "frequency_cm-1": 24, "speed_km_per_s": 2.9, "lifetime_ps": 57, "percent_of_heat": 4.1}, {"branch": 3, "at": "q = (1/5, 0, 1/5)", "equivalent_wavevectors": 6, "frequency_cm-1": 58, "speed_km_per_s": 5.3, "lifetime_ps": 16, "percent_of_heat": 3.3}, {"branch": 2, "at": "q = (1/5, 0, 1/5)", "equivalent_wavevectors": 6, "frequency_cm-1": 33, "speed_km_per_s": 3.1, "lifetime_ps": 44, "percent_of_heat": 3.1}, {"branch": 2, "at": "q = (0, 0, 1/5)", "equivalent_wavevectors": 2, "frequency_cm-1": 18, "speed_km_per_s": 2.9, "lifetime_ps": 140, "percent_of_heat": 2.7}, {"branch": 1, "at": "q = (0, 0, 1/5)", "equivalent_wavevectors": 2, "frequency_cm-1": 18, "speed_km_per_s": 2.9, "lifetime_ps": 140, "percent_of_heat": 2.7}], "heat_capacity_weighted_anharmonic_linewidth_percent_of_frequency": 3.2, "cubic_forces_at_classical_thermal_displacements_percent_of_harmonic": 20, "four_phonon_percent_of_heat_carrying_phonons_scattering": 5, "tunnelling_percent_of_conductivity": 9}, "structure": {"cell": {"a": 9.266, "c": 10.786}, "sites": [["Lu", "18f", 0.0411, 0.2666, 0.2062], ["Sc", "3a", 0, 0, 0], ["Sc", "3b", 0, 0, 0.5], ["O", "18f", 0.0258, 0.2112, 0.4024], ["O", "18f", 0.0279, 0.1865, 0.8771]], "relaxed_in": "r²SCAN", "starting_structure": "a guess, made by putting other elements into another crystal's structure, and relaxing or resizing it with learned potentials"}, "ground_state": {"method": "r²SCAN", "program": "dft", "energy_above_hull_meV_per_atom": 0, "magnetic_order": "none"}, "notes_on_the_results": {"notes": ["The conductivity would be 5% higher without four-phonon scattering, and unchanged in the relaxation-time approximation.", "Our own correction for the longest sound waves, which phono3py's mesh samples poorly, gives 16% of the conductivity.", "Tunnelling isn't calculated again for the mean values without four-phonon scattering, with one isotope of each element and in grains, but is held at 0.54 W/(m K).", "By the fitted force constants, the lowest optical mode at Γ is 86 cm⁻¹, with 86% of its kinetic energy on Lu; and the lowest mode of the waves that double the cell, at q = (1/2, 0, 1/2), is 64 cm⁻¹, with 84% of its kinetic energy on Lu and 10% on O.", "A separate calculation of its harmonic spectrum, by frozen waves, found no imaginary mode at its own wavevectors."]}, "run_times": {"this_property": ["Drawing of randomly displaced supercells: 3 s on 4 vCPUs (AMD EPYC).", "r²SCAN single point, 68 runs: from 12 s (80 atoms, 4 k-points) to 37 s (100 atoms, 2×2×2 k-mesh) on 16 vCPUs (AMD EPYC), summing to 22 min.", "r²SCAN single point, 6 runs (60 atoms, 4 k-points): 17 to 23 s each on 4 vCPUs (AMD EPYC), summing to 1.9 min.", "r²SCAN DFPT permittivity and Born charges with their ground state (20 atoms, 54 k-points, further k-points of its own for the field's response): 14 s on 16 vCPUs (AMD EPYC).", "phono3py and FourPhonon, phonon Boltzmann transport with three-phonon scattering and randomly sampled four-phonon processes, after a fit of force constants to given forces (20 atoms, 375 three-phonon q-points): 4.6 min on 16 vCPUs (AMD EPYC).", "Together these used 7.3 vCPU-hours."]}}